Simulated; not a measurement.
{"property": "ideal shear strength", "host": "Co", "host_structure": "hcp", "load": "shear on (1 0 -1 0) along [-1 2 -1 0]", "series": ["Ideal strengths of hcp Co", "The ideal strength of hcp crystals in shear on (1 0 -1 0) along [-1 2 -1 0]"], "definition": "The crystal's (1 0 -1 0) planes, whose normal is z, are sheared evenly towards [-1 2 -1 0], which is x, with its atoms and the other five stresses relaxed. The ideal strength is the first peak of the true stress against the engineering strain, along a path that keeps the cell's periodicity and the symmetry that the load leaves. It is an upper bound for a crystal with no defects, and real ones usually fail far below it.", "method": "PBEsol, r²SCAN and RPBE each relaxed the crystal and followed its own path, in VASP 6.6.1 (a patched build), in a cell of 2 atoms with 17,496 k-points and Methfessel–Paxton smearing of 0.16 eV. All values are from plane waves to 600 eV and the PAW dataset Co_sv_GW. Stresses were corrected for the basis's Pulay stress. An optimiser of ours relaxed whatever the load's symmetry leaves free, until what was left should change the stress by about 1% or 0.02 GPa, though a point, even the peak, can be some 6% high where the crystal is about to give way. The highest point was then nudged, within that symmetry, and relaxed again more tightly. A fall of under 2% or 0.12 GPa isn't counted as a peak. The peak is the highest calculated point, so its strain can be off by half a step, and its stress can be about 2% low. The runs had collinear spin, from a ferromagnetic start. PBEsol's path was tested near its highest stress, and further back if it was unstable there. The test took the phonons by finite displacements (Phonopy), at the 16 wavevectors of a supercell of 32 atoms with 256 k-points, and long waves in every direction from the elastic constants under that stress. It misses instabilities at other wavevectors, and any that has healed by that strain. Wavevectors are in the conventional cell's reciprocal vectors. There is no spin–orbit coupling, zero-point motion or temperature.", "known_errors": "On the cases calculated so far, the main method missed its check against published measurements, most of them taken from abstracts or at second hand: a crystal's lowest limit in shear differed from the stress at an indenter's first pop-in by 38% (1.9 GPa) at the median of 22 crystals, and was the higher in 12, and the order was right in 83% of the pairs whose measurements differ by over 30%. In a sample of cases, a finer k-mesh with less smearing moved most peaks by under 1%, but several metals' by up to 7%. Where a curve pauses, the mesh can also decide whether that pause counts as the first peak, and so change the value severalfold. Single points in a second code, our DFT code, on the same structures gave most peak stresses within 2%, and all over 1 GPa within 6%. A metal's first slope is less certain than its peak. r²SCAN overstates ferromagnetic metals' moments, so PBEsol is the main method here.", "doubts": ["r²SCAN wrongly puts hcp Co 33 meV an atom above fcc, and in it the basal planes gain about 4 meV an atom by pairing up, even with no load. Where the load's symmetry allows, its path falls into that form, so an early peak of its own is probably the functional's fault.", "Some of these results are doubtful; see the notes after them."], "peak_stress_GPa": {"PBEsol": 9.46, "r2SCAN": 2.24, "RPBE": 6.39}, "agreement": "The methods span 7.22 GPa, or 120% of their mean size.", "strain_at_the_peak_percent": {"PBEsol": 12.2, "r2SCAN": 4.9, "RPBE": 10.5}, "how_the_path_ends": {"PBEsol, r2SCAN and RPBE": "The stress passes through a smooth peak."}, "earlier_instability": "In PBEsol no tested phonon or long wave is clearly unstable at a strain of 10.5%, where the stress is 96% of its highest.", "peak_stress_over_modulus_under_this_load_PBEsol": 0.084, "unstrained_crystal": {"space_group": "P6_3/mmc (194)", "conventional_cell_to_which_the_indices_refer": {"PBEsol": {"a_ang": 2.457, "c_ang": 3.969, "gamma": 120.0}, "r2SCAN": {"a_ang": 2.469, "c_ang": 4.014, "gamma": 120.0}, "RPBE": {"a_ang": 2.516, "c_ang": 4.071, "gamma": 120.0}}, "modulus_under_this_load_from_the_elastic_constants_PBEsol_GPa": 113, "the_same_from_a_parabola_through_the_path's_first_three_points_PBEsol_GPa": 113, "structure_PBEsol": {"cell_ang": [[-1.229, 0.0, 2.128], [2.457, 0.0, 0.0], [0.0, 3.969, 0.0]], "atoms_ang": ["Co 1.229 0.992 0.709", "Co 0.000 2.977 1.419"]}}, "path_PBEsol": {"columns": ["strain_percent", "stress_GPa", "energy_meV_per_atom", "volume_change_percent", "strain_along_z_percent", "the_Co–Co_bond_that_stretches_most_ang", "moment_muB_per_cell"], "rows": ["0.0 | 0.0 | 0.0 | 0.0 | 0.0 | 2.457 | 3.14", "1.4 | 1.56 | 0.7 | 0.0 | 0.1 | 2.473 | 3.14", "3.5 | 3.84 | 4.4 | 0.1 | 0.2 | 2.499 | 3.15", "7.0 | 7.02 | 16.8 | 0.3 | 0.9 | 2.548 | 3.16", "10.5 | 9.11 | 35.3 | 0.6 | 1.8 | 2.604 | 3.18", "12.2 | 9.46 | 45.8 | 0.8 | 2.5 | 2.635 | 3.2", "14.0 | 9.32 | 56.4 | 1.0 | 3.3 | 2.667 | 3.22", "17.5 | 7.93 | 76.0 | 1.4 | 4.9 | 2.736 | 3.26"]}, "tests_of_stability_PBEsol": {"columns": ["strain_percent", "lowest_phonon", "stiffness_of_the_softest_long_wave_GPa"], "rows": ["10.5 | 3.53 THz at q = (0, 0.5, 0) | 32.3"]}, "path_r2SCAN_strain_percent_and_stress_GPa": "0.0 0.0; 1.4 0.8; 2.4 1.36; 3.0 1.64; 3.5 1.9; 4.4 2.19; 4.9 2.24; 5.2 2.21; 5.7 2.07", "path_RPBE_strain_percent_and_stress_GPa": "0.0 0.0; 1.4 1.19; 3.5 2.89; 7.0 5.22; 8.8 5.99; 10.5 6.39; 12.2 6.27; 14.0 5.8", "at_the_highest_stress_PBEsol": {"space_group": "P2_1/m (11)", "stresses_xx_yy_zz_yz_xz_xy_GPa_tension_positive": [0.0, -0.01, 0.0, 0.0, 9.46, 0.0], "bonds_in_the_cell_with_their_lengths_unstrained_and_here_ang": ["2 Co–Co: 2.46 to 2.63", "2 Co–Co: 2.44 to 2.47", "4 Co–Co: 2.44 to 2.43", "2 Co–Co: 2.46 to 2.43", "2 Co–Co: 2.46 to 2.38"], "structure": {"cell_ang": [[-0.956, 0.0, 2.181], [2.433, 0.0, 0.0], [0.0, 3.941, 0.0]], "atoms_ang": ["Co 1.366 0.985 0.695", "Co 0.112 2.956 1.487"]}}, "notes_on_the_results": {"doubts": ["The functionals peak at very different strains, so they may not fail in the same way."]}, "run_times": ["PBEsol relaxation of the crystal, in VASP (2 atoms): 621 s on 16 vCPUs (AMD EPYC).", "PBEsol relaxations along the path, in VASP, 8 runs (2 atoms): 1,716 to 5,303 s each on 16 vCPUs (AMD EPYC, Intel Xeon).", "PBEsol phonons and stiffness of the unstrained crystal, in VASP (36 atoms): 15,939 s on 32 vCPUs (Intel Xeon).", "PBEsol phonons and stiffness of the strained crystal, in VASP (32 atoms): 29,644 s on 32 vCPUs (Intel Xeon).", "r²SCAN relaxation of the crystal, in VASP (2 atoms): 538 s on 16 vCPUs (AMD EPYC).", "r²SCAN relaxations along the path, in VASP, 13 runs (2 atoms): 2,586 to 11,832 s each on 16 vCPUs (AMD EPYC, Intel Xeon).", "RPBE relaxation of the crystal, in VASP (2 atoms): 219 s on 16 vCPUs (AMD EPYC).", "RPBE relaxations along the path, in VASP, 7 runs (2 atoms): 2,072 to 5,392 s each on 16 vCPUs (AMD EPYC, Intel Xeon)."]}